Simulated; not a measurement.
{"material": "R-3m CdCl₂(0001) on I4/mmm Bi₂O₂Te(101)", "family": "junctions of semiconductors and insulators", "design": {"substrate": "Bi2O2Te", "film": "CdCl2", "fit": 1}, "method": "One abrupt interface between two stoichiometric slabs in vacuum, at 0 K, with the film strained to the substrate. Indices are on the axes of each space group's standard setting. Each crystal was relaxed beforehand in r²SCAN+rVV10 in VASP. The learned potential PET-MAD ranked its faces and endings, and with D3 chose the arrangement, and but for magnetic metals and some other magnets set the film's thinning and inner displacements and each slab's far face, which DFT holds as they are. r²SCAN+rVV10 in our DFT code (PAW, 480 eV, dipole correction) relaxed up to 6 Å on each side of the interface, and the same atoms of each slab alone, for up to three pairs of endings. The values are those of the pair with the highest work of separation less the cost of its two cuts, which is the potential's less what the bare slabs gain in DFT. Band edges are those of the unstrained bulk crystals in HSE06, plus any spin–orbit shift, lined up by the atoms' potentials in each slab's middle, and followed to the interface along any field there. The spin–orbit shifts of Bi₂O₂Te are HSE06's own, on that build. They're how far the whole zone's edges move, against the mean potential, when the coupling is turned on. The spin–orbit shifts of CdCl₂ are from r²SCAN in VASP.", "check_against_measurements": {"summary": "The valence offsets were compared with published measurements on 103 pairs, whatever face was measured, and the conduction offsets on 40, many of them derived from measured gaps. They were 0.91 and 0.93 eV off (root mean square). Half of the valence offsets were within 0.38 eV, but 19 missed by over 1 eV, and the worst by 3.9 eV. Sorted afterwards, those with a face that is said to be made neutral by a partly filled plane, or with a warning of a field, did no better than predicting no change, and those with a gap of over 6 eV were about 1.2 eV off. The work and the dipole are unchecked. About a fifth of the library was added after this comparison: most of its magnets, ordered alloys and semimetals, every crystal of over 24 atoms, and those with Pr, Nd or a noble gas.", "properties": {"valence offset": {"bar": "missed, with a mean error in a change of 0.92 eV, against a bar of 0.35 and 1.76 for predicting no change", "least_change_taken_as_resolved": "0.95 eV"}, "conduction offset": {"bar": "missed, with a mean error in a change of 0.70 eV, against a bar of 0.35 and 1.42 for predicting no change", "least_change_taken_as_resolved": "0.95 eV"}}}, "known_limit": "Our DFT code often warns that a k-mesh, which is shifted off Γ, lacks the crystal's symmetry. For 107 bulk crystals with that warning, the HSE06 gaps were within 0.1 eV of VASP's. Its effect on the slabs is untested.", "warnings": ["Nothing tests how far the two crystals would react in time, or whether this interface could be grown. Other faces, endings or oxygen contents can give very different values."], "caution": "Some of these results are doubtful; see the notes after them.", "substrate": {"formula": "Bi2O2Te", "space_group": "I4/mmm", "lattice_lengths_A": [3.98, 3.98, 12.696], "face": "(101)", "cells_in_the_ending": 1, "outer_planes_before_relaxing": "Bi, O at 0.4 Å, Te at 1.3 Å, O at 2.3 Å", "on_the_relaxed_bare_face": "each element's outermost atom lies at a depth of 0.0 Å for Bi, 0.2 Å for O and 0.9 Å for Te", "hse06_gap_eV": 0.1, "r2scan_rvv10_gap_without_spin_orbit_coupling_eV": 0.18, "spin_orbit_coupling_included": true, "bare_ionisation_energy_eV": 4.17, "bare_electron_affinity_eV": 4.07}, "film": {"formula": "CdCl2", "space_group": "R-3m", "lattice_lengths_A": [3.84, 3.84, 17.376], "face": "(0001)", "cells_in_the_ending": 1, "outer_planes_before_relaxing": "Cl, Cd at 1.4 Å, Cl at 2.9 Å", "on_the_relaxed_bare_face": "each element's outermost atom lies at a depth of 0.0 Å for Cl and 1.4 Å for Cd", "note": "The lattice lengths are the unstrained crystal's, and the bare levels the strained film's.", "hse06_gap_eV": 4.86, "r2scan_rvv10_gap_without_spin_orbit_coupling_eV": 4.06, "spin_orbit_coupling_included": true, "bare_ionisation_energy_eV": 8.77, "bare_electron_affinity_eV": 3.91}, "fit": "4 cells of CdCl₂(0001) on 2 of Bi₂O₂Te(101), with [1-210] along [010], in 53.0 Å² and 108 atoms; the film is strained by +3.6% and +0.0% in the plane and −1.7% along its normal", "values": {"valence_offset_eV": -4.57, "conduction_offset_eV": 0.19, "work_of_separation_J_per_m2": 0.23, "shortest_distance_across_A": 3.43, "interface_dipole_eV": 0.01, "alignment": "straddling (type I), with the lower conduction edge in Bi₂O₂Te and the higher valence edge in Bi₂O₂Te"}, "standard_errors": {"valence_offset_eV": 0.2, "conduction_offset_eV": 0.2, "interface_dipole_eV": 0.2}, "definitions": {"valence_offset_eV": "The film's valence edge less the substrate's.", "conduction_offset_eV": "The film's conduction edge less the substrate's.", "work_of_separation_J_per_m2": "The energy to part the interface into two relaxed slabs, with the film still strained.", "shortest_distance_across_A": "The shortest distance between an atom of the substrate and one of the film.", "interface_dipole_eV": "How far joining raises the film's levels against the substrate's, from where a common vacuum level puts them.", "standard_errors": "Rough allowances for tied endings, a field in a slab, charge in r²SCAN's bands or a semimetal's gap on the k-mesh. They aren't statistical, and leave out the method's own error."}, "search": ["the learned potential PET-MAD, with D3's dispersion, relaxed 32 placings, and has a work of separation of 0.33 J/m² for this one", "Bi₂O₂Te ends, before relaxing and in one cell of its face, in Bi, O at 0.4 Å, Te at 1.3 Å, O at 2.3 Å", "CdCl₂ ends, before relaxing and in one cell of its face, in Cl, Cd at 1.4 Å, Cl at 2.9 Å"], "other_endings": [], "bonding": "shortest distance across 3.43 Å (Cl–O, the film's atom first); contacts within 1.17 times their covalent radii and 0.7 Å of both atoms' shortest: none", "structure": {"cell_A": [[3.98, 0.0, 0.0], [0.0, 13.305, 0.0], [0.0, 0.0, 57.6]], "symbols": "Bi O Te O Bi Bi O Te O Bi Bi O Te O Bi Bi O Te O Bi Bi O Te O Bi Bi O Te O Bi Bi O Te O Bi Bi O Te O Bi Bi O Te O Bi Bi O Te O Bi Bi O Te O Bi Bi O Te O Bi Cl Cd Cl Cl Cd Cl Cl Cd Cl Cl Cd Cl Cl Cd Cl Cl Cd Cl Cl Cd Cl Cl Cd Cl Cl Cd Cl Cl Cd Cl Cl Cd Cl Cl Cd Cl Cl Cd Cl Cl Cd Cl Cl Cd Cl Cl Cd Cl", "substrate_atoms": 60, "positions_from_the_learned_potential_A": [[3.97, 1.5, 6.79], [1.99, 2.65, 7.05], [0.0, 5.94, 7.72], [3.98, 2.26, 8.84], [1.99, 3.42, 9.07], [3.98, 0.48, 10.39], [1.99, 1.7, 10.7], [0.0, 4.76, 11.63], [0.0, 1.14, 12.58], [1.99, 2.31, 12.95], [1.99, 6.02, 14.11], [1.99, 0.54, 14.48], [0.0, 3.57, 15.43], [1.99, 6.6, 16.38], [1.99, 1.12, 16.75], [1.99, 4.83, 17.91], [0.0, 6.0, 18.28], [0.0, 2.38, 19.23], [1.99, 5.41, 20.18], [0.0, 6.58, 20.54], [1.99, 3.64, 21.71], [0.0, 4.81, 22.08], [3.97, 1.17, 22.96], [1.99, 4.25, 23.94], [0.01, 5.46, 24.28], [2.01, 2.51, 25.56], [0.01, 3.67, 25.78], [3.95, 0.0, 26.88], [2.0, 3.27, 27.57], [0.03, 4.41, 27.85], [1.98, 8.15, 6.79], [3.98, 9.3, 7.05], [1.99, 12.59, 7.72], [1.99, 8.91, 8.84], [3.98, 10.07, 9.07], [1.99, 7.13, 10.39], [0.0, 8.35, 10.7], [1.99, 11.41, 11.63], [1.99, 7.79, 12.58], [0.0, 8.96, 12.95], [3.98, 12.67, 14.11], [0.0, 7.19, 14.48], [1.99, 10.22, 15.43], [0.0, 13.25, 16.38], [0.0, 7.77, 16.75], [3.98, 11.48, 17.91], [1.99, 12.66, 18.28], [1.99, 9.03, 19.23], [0.0, 12.06, 20.18], [1.99, 13.23, 20.54], [3.98, 10.29, 21.71], [1.99, 11.47, 22.08], [1.98, 7.83, 22.98], [3.97, 10.89, 23.95], [2.0, 12.11, 24.28], [3.97, 9.17, 25.59], [1.97, 10.33, 25.81], [1.97, 6.64, 26.91], [3.96, 9.95, 27.6], [1.99, 11.1, 27.87], [3.18, 10.16, 50.81], [3.19, 7.94, 49.4], [1.2, 9.04, 48.0], [3.19, 8.0, 45.05], [1.2, 9.11, 43.65], [3.19, 10.21, 42.24], [1.2, 9.11, 39.36], [3.19, 10.22, 37.95], [3.19, 7.99, 36.55], [3.21, 10.26, 33.66], [1.22, 11.37, 32.35], [1.24, 9.19, 30.83], [1.2, 6.83, 50.81], [1.2, 4.61, 49.4], [3.19, 5.72, 48.0], [1.2, 4.68, 45.05], [3.19, 5.78, 43.65], [1.2, 6.88, 42.24], [3.19, 5.79, 39.36], [1.2, 6.89, 37.95], [1.2, 4.67, 36.55], [1.2, 6.98, 33.62], [3.2, 8.07, 32.24], [3.18, 5.83, 30.87], [3.18, 3.5, 50.81], [3.19, 1.29, 49.4], [1.2, 2.39, 48.0], [3.19, 1.35, 45.05], [1.2, 2.45, 43.65], [3.19, 3.56, 42.24], [1.2, 2.46, 39.36], [3.19, 3.56, 37.95], [3.19, 1.34, 36.55], [3.17, 3.61, 33.65], [1.18, 4.72, 32.34], [1.16, 2.54, 30.83], [1.2, 0.18, 50.81], [1.2, 11.26, 49.4], [3.19, 12.37, 48.0], [1.2, 11.33, 45.05], [3.19, 12.43, 43.65], [1.2, 0.23, 42.24], [3.19, 12.44, 39.36], [1.2, 0.24, 37.95], [1.2, 11.32, 36.55], [1.2, 0.33, 33.62], [3.18, 1.41, 32.23], [3.21, 12.46, 30.87]], "relaxed_positions_A": [[3.97, 1.5, 6.79], [1.99, 2.65, 7.05], [0.0, 5.94, 7.72], [3.98, 2.26, 8.84], [1.99, 3.42, 9.07], [3.98, 0.48, 10.39], [1.99, 1.7, 10.7], [0.0, 4.76, 11.63], [0.0, 1.14, 12.58], [1.99, 2.31, 12.95], [1.99, 6.02, 14.11], [1.99, 0.54, 14.48], [0.0, 3.57, 15.43], [1.99, 6.6, 16.38], [1.99, 1.12, 16.75], [1.99, 4.83, 17.91], [0.0, 6.0, 18.28], [0.0, 2.38, 19.23], [1.99, 5.41, 20.18], [0.0, 6.58, 20.54], [1.99, 3.64, 21.71], [0.0, 4.81, 22.08], [3.98, 1.17, 23.0], [1.99, 4.25, 23.96], [0.0, 5.47, 24.26], [2.0, 2.52, 25.58], [0.01, 3.67, 25.81], [3.97, -0.01, 26.94], [2.0, 3.27, 27.6], [0.01, 4.42, 27.85], [1.98, 8.15, 6.79], [3.98, 9.3, 7.05], [1.99, 12.59, 7.72], [1.99, 8.91, 8.84], [3.98, 10.07, 9.07], [1.99, 7.13, 10.39], [0.0, 8.35, 10.7], [1.99, 11.41, 11.63], [1.99, 7.79, 12.58], [0.0, 8.96, 12.95], [3.98, 12.67, 14.11], [0.0, 7.19, 14.48], [1.99, 10.22, 15.43], [0.0, 13.25, 16.38], [0.0, 7.77, 16.75], [3.98, 11.48, 17.91], [1.99, 12.66, 18.28], [1.99, 9.03, 19.23], [0.0, 12.06, 20.18], [1.99, 13.23, 20.54], [3.98, 10.29, 21.71], [1.99, 11.47, 22.08], [1.99, 7.83, 23.01], [3.97, 10.9, 23.97], [1.98, 12.12, 24.26], [3.97, 9.18, 25.61], [1.98, 10.33, 25.83], [1.99, 6.63, 26.96], [3.97, 9.94, 27.63], [1.98, 11.1, 27.87], [3.19, 10.15, 50.84], [3.19, 7.93, 49.44], [1.2, 9.04, 48.04], [3.19, 8.0, 45.09], [1.2, 9.1, 43.68], [3.19, 10.2, 42.28], [1.2, 9.11, 39.39], [3.19, 10.21, 37.99], [3.19, 7.99, 36.58], [3.21, 10.26, 33.7], [1.22, 11.37, 32.33], [1.22, 9.18, 30.87], [1.2, 6.82, 50.84], [1.2, 4.61, 49.44], [3.19, 5.71, 48.04], [1.2, 4.67, 45.09], [3.19, 5.77, 43.68], [1.2, 6.88, 42.28], [3.19, 5.78, 39.39], [1.2, 6.88, 37.99], [1.2, 4.66, 36.58], [1.2, 6.97, 33.67], [3.2, 8.07, 32.25], [3.18, 5.82, 30.91], [3.19, 3.5, 50.84], [3.19, 1.28, 49.44], [1.2, 2.38, 48.04], [3.19, 1.34, 45.09], [1.2, 2.45, 43.68], [3.19, 3.55, 42.28], [1.2, 2.45, 39.39], [3.19, 3.56, 37.99], [3.19, 1.33, 36.58], [3.18, 3.6, 33.69], [1.19, 4.72, 32.33], [1.19, 2.53, 30.86], [1.2, 0.17, 50.84], [1.2, 11.26, 49.44], [3.19, 12.36, 48.04], [1.2, 11.32, 45.09], [3.19, 12.43, 43.68], [1.2, 0.23, 42.28], [3.19, 12.43, 39.39], [1.2, 0.23, 37.99], [1.2, 11.31, 36.58], [1.21, 0.32, 33.65], [3.19, 1.41, 32.22], [3.21, 12.46, 30.89]], "largest_force_eV_per_A": 0.022}, "notes_on_the_results": {"warnings": ["Spin–orbit coupling may close or invert Bi₂O₂Te's gap, so its edges may be out by a few tenths of an eV.", "In r²SCAN's narrower gaps the two crystals' bands overlap, so charge that passes between them may make the offsets too small.", "The comparison with measurements had no search of the whole zone, and took every spin–orbit shift from r²SCAN, so it doesn't test how the edges of Bi₂O₂Te are found here."]}, "run_times": ["structure search with the learned potential PET-MAD and D3 (108 atoms): 180 s on 16 vCPUs (AMD EPYC).", "r²SCAN+rVV10 potentials and edges of a bulk crystal in our DFT code, 2 runs (3 to 5 atoms): 5 s each on 16 vCPUs (AMD EPYC, Intel Xeon).", "HSE06 band edges of a bulk crystal in our DFT code, 2 runs (3 to 5 atoms): 5 to 6 s each on 16 vCPUs (AMD EPYC).", "r²SCAN+rVV10 relaxation of a slab in our DFT code, 3 runs (48 to 108 atoms): 42 to 438 s each on 16 vCPUs (AMD EPYC, Intel Xeon).", "r²SCAN+rVV10 single point of a slab in our DFT code, 3 runs (48 to 108 atoms): 13 to 122 s each on 16 vCPUs (AMD EPYC).", "HSE06 band edges of Bi₂O₂Te, at listed points and over the zone, in our DFT code (5 atoms): 12 s on 16 vCPUs (AMD EPYC).", "HSE06 band edges of Bi₂O₂Te over the zone, without and with spin–orbit coupling, each started from r²SCAN, in our DFT code (5 atoms): 234 s on 16 vCPUs (Intel Xeon).", "HSE06 band edges of CdCl₂, at listed points and over the zone, in our DFT code (3 atoms): 16 s on 16 vCPUs (AMD EPYC)."]}